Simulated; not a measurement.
{"formula": "Ag3Rh(PO4)2", "space_group": "C2/m", "property": "effective masses", "method": {"name": "r²SCAN without spin–orbit coupling or phonons, as the bare bands' conductivity masses, averaged over each edge's carriers at 300 K", "program": "The DFT code and BoltzTraP2 26.3.1", "known_error": "We have no test on the edges of a gap that may lie between d levels, whose masses depend strongly on the functional."}, "notes": ["A carrier's mass is the harmonic mean over directions.", "The distance to the next band is the least at one k-point, among the states within 0.1 eV of the edge.", "Coordinates of k are in the reciprocal axes of the conventional cell.", "The remaining notes are on the crystal's structure and ground state.", "r²SCAN puts Cu's and Ag's filled d levels too high, so such a compound's gap is typically 0.8 to 1.5 eV too narrow, and can close."], "caution": "Some of these results are doubtful; see the notes after them.", "values": {"electron_mass_mₑ": 0.63, "electron_masses_by_direction_mₑ": {"at 20° from the normal to the ab plane": 0.51, "along b": 0.61, "at 19° from [10−1]": 0.86}, "electron_density_of_states_mass_mₑ": 0.61, "effective_density_of_conduction_states_at_300_K_per_cm3": 1.2e+19, "conduction_bottom_at": "Γ", "distance_to_the_next_conduction_band_eV": 0.34, "hole_mass_mₑ": 3.0, "hole_masses_by_direction_mₑ": {"along b": 2.0, "along a": 2.1, "normal to the ab plane": 41}, "hole_density_of_states_mass_mₑ": 3.9, "effective_density_of_valence_states_at_300_K_per_cm3": 1.9e+20, "valence_top_at": "zone-boundary point k = (1, 0, 0)", "distance_to_the_next_valence_band_eV": 0.42}, "structure": {"cell": {"a": 8.481, "b": 5.378, "c": 7.307, "beta": 93.42}, "sites": [["Ag", "2a", 0, 0, 0], ["Ag", "4i", 0.3262, 0, 0.826], ["Rh", "2c", 0, 0, 0.5], ["P", "4i", 0.3409, 0, 0.3074], ["O", "4i", 0.238, 0, 0.4714], ["O", "4i", 0.2447, 0, 0.1229], ["O", "8j", 0.0481, 0.2673, 0.6936]], "relaxed_in": "r²SCAN", "starting_structure": "a guess, made by putting other elements into another crystal's structure, and relaxing or resizing it with learned potentials"}, "ground_state": {"method": "r²SCAN", "program": "dft", "energy_above_hull_meV_per_atom": 2, "magnetic_order": "none"}, "notes_on_the_results": {"notes": ["The gap of these bands, 1.58 eV, is well under HSE06's with spin–orbit coupling, 2.96, but HSE06 can overstate the gaps of such compounds, so either may be the nearer."]}, "run_times": {"this_property": ["r²SCAN single point with band energies, 5 runs (14 atoms, 64 k-points): from 8 s (bands at 93 k-points) to 17 s (bands at 300 k-points) on 16 vCPUs (AMD EPYC), summing to 68 s.", "BoltzTraP2, band interpolation and Boltzmann transport (14 atoms, 4 bands, 499 irreducible k-points): 8 s on 4 vCPUs (AMD EPYC).", "Together these used 19 vCPU-minutes."]}}